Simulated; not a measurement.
{"formula": "NiPTe", "space_group": "Pbcn", "property": "orbital make-up of the electronic states", "method": {"name": "r²SCAN+rVV10, with Löwdin's projections of the states", "program": "our DFT code", "known_error": "In our tests on 61 crystals, our DFT code and VASP agreed within 0.05 eV on a centre and 1 point on a share nine times in ten, but another choice of orbitals often changes a share by 10 to 60% of itself, and typically moves a centre by 0.1 eV, or by 0.3 for an early metal's d and 0.7 for a metal's p."}, "notes": ["Our DFT code projects the states on free atoms' orbitals, made orthogonal by Löwdin's method, and our own script averages over energy, so counts and shares are approximate.", "A shell's centre is the mean energy of the middle 80% of its filled states, over all its element's atoms, and its marks are the means around their 10% and 90% points. Its count includes its share of the bonds, so a formally empty shell has one too.", "Energies are from the Fermi level, and states are counted down to −12 eV, or −17 for P 3p, Te 5s and Te 5p. A shell may have gaps between its marks, so its centre is a mean and needn't be a level. Weight in a distant band can pull a mark far out, and the centre too.", "Densities of states are of both spins, and are converged to about 5%, except beside narrow peaks and in dips. Those at the Fermi level are averaged over about 0.1 eV, so beside a steep edge they take in its tail.", "The rest of the states lies in shells that aren't named, such as most elements' outer s, or in no orbital, as between the atoms. Most metals' empty p shells aren't projected on, so their neighbours' counts and shares take in part of that weight.", "These states are calculated without spin–orbit coupling, which would split Te 5p."], "caution": "The crystal's structure or ground state is in some doubt; see the notes after the results.", "values": {"filled_shells": {"Ni 3d": {"electrons_per_atom": 8.9, "centre_eV": -2.31, "lower_mark_eV": -4.2, "upper_mark_eV": -1.0}, "P 3p": {"electrons_per_atom": 3.5, "centre_eV": -4.76, "lower_mark_eV": -9.4, "upper_mark_eV": -1.8}, "Te 5s": {"electrons_per_atom": 1.8, "centre_eV": -12.09, "lower_mark_eV": -14.1, "upper_mark_eV": -6.9}, "Te 5p": {"electrons_per_atom": 4.2, "centre_eV": -4.03, "lower_mark_eV": -7.5, "upper_mark_eV": -1.2}}, "states_at_the_fermi_level_per_eV_per_atom": 0.27, "mean_states_per_eV_per_atom_in_ranges_from_the_fermi_level": {"−1.5 to 0 eV": 0.47, "−0.3 to 0 eV": 0.45, "0 to 0.3 eV": 0.23, "0 to 1.5 eV": 0.38}, "shares_at_the_fermi_level_percent": {"Ni 3d": 49, "Te 5p": 28, "P 3p": 12, "Te 5s": 2, "the rest": 9}, "states_at_the_fermi_level_per_eV_per_atom_of_its_element": {"Ni 3d": 0.39, "P 3p": 0.1, "Te 5s": 0.016, "Te 5p": 0.23}}, "structure": {"cell": {"a": 12.8, "b": 5.94, "c": 5.936}, "sites": [["Ni", "8d", 0.1333, 0.2148, 0.1209], ["P", "8d", 0.0838, 0.1003, 0.7837], ["Te", "8d", 0.1651, 0.3787, 0.5075]], "relaxed_in": "r²SCAN+rVV10", "starting_structure": "a guess, made by putting other elements into a known structure and scaling its cell"}, "ground_state": {"method": "r²SCAN+rVV10", "program": "our DFT code", "energy_above_hull_meV_per_atom": 137, "magnetic_order": "none"}, "notes_on_the_results": {"notes": ["Within 1.5 eV of the Fermi level the density of states, per eV and atom and averaged over about 0.1 eV, is highest (0.81) at the lower end of that range. Within 1.5 eV of the Fermi level it is lowest (0.14) at −1.35 eV.", "The remaining notes are on the crystal's structure and ground state.", "The crystal's strongest bonds, judged by their lengths, formed layers before its relaxation, and now form a three-dimensional network."]}, "run_times": {"this_property": ["Our DFT code, r²SCAN+rVV10 single point with density of states (24 atoms, 108 k-points, 726-point k-mesh for the density of states): 2.7 min on 16 vCPUs (Intel Xeon)."]}}